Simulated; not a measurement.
{"formula": "Ba4SnP", "space_group": "P4/mmm", "property": "magnetic ground state among collinear orders", "method": {"name": "r²SCAN", "program": "dft", "known_error": "On metals with no moment on V to Ni or in an f shell in our tests, it told rightly whether a magnet has a net moment or is an antiferromagnet in 4 of 7, gave moments to 7 of 18 that have no magnetic order, and made weak magnets' moments several times too large. Its competing phases and elements may have used any of our builds. Put on one zero, their energies agreed within 0.13 meV per atom in nine of ten, but about one magnetic run in fifty ended in another state."}, "notes": ["The moments are spins alone, and a site's is that within a sphere whose radius is about 0.4 of its atom's shortest bond.", "The values with spin–orbit coupling rest on a further run, with no atom moved and the spins started along c. All the others leave it out.", "The polarisation is averaged over about 0.1 eV."], "caution": "Some of these results are doubtful; see the notes after them.", "values": {"magnetic_order": "ferromagnetic", "kind_of_order_is_decided_in_this_method": false, "net_moment_μB_per_formula_unit": 0.92, "magnetisation_T": 0.041, "site_moments_μB": {"Ba": 0.05}, "spin_polarisation_at_fermi_level_percent": 21, "with_spin_orbit": {"net_spin_moment_μB_per_formula_unit": 0.96}, "without_it_on_the_same_k_points": {"net_spin_moment_μB_per_formula_unit": 0.96}, "list_of_orders": [{"order": "parallel spins", "energy_meV_per_magnetic_atom": 0}, {"order": "no moments", "energy_meV_per_magnetic_atom": 11.5}]}, "structure": {"cell": {"a": 5.671, "c": 8.057}, "sites": [["Ba", "4i", 0, 0.5, 0.2682], ["Sn", "1a", 0, 0, 0], ["P", "1d", 0.5, 0.5, 0.5]], "relaxed_in": "r²SCAN", "starting_structure": "a guess, made by putting other elements into a known structure and scaling its cell"}, "ground_state": {"method": "r²SCAN", "program": "dft", "energy_above_hull_meV_per_atom": 32}, "notes_on_the_results": {"notes": ["By their coarse meshes of k-points, the list's energies can be several meV off.", "The magnetic order is undecided, since a rougher run with opposed spins, which are slight within the atomic spheres, ended near or below parallel spins and wasn't followed up. The values are for the lowest of the other states. DFT often gives a metal weak moments that the real one lacks, so this one's may not be real.", "No state is clearly lower than this one, of those found from seven collinear starts. The list's distances and energies, per Ba or Sn atom, are from rougher runs with fewer k-points, on the structure relaxed from parallel spins. With the two compared states relaxed and with the full k-points, the best other state lies 13.1 meV per Ba or Sn atom higher. Most of the moment lies outside the spheres of the atoms that count as magnetic, so these energies aren't couplings between those atoms' spins. One rougher run, whose opposed spins are slight within the atomic spheres, ended 1.6 meV per Ba or Sn atom above parallel spins, and isn't counted among the other states. So parallel spins may lead by less or not at all.", "It isn't a half-metal: the minority spin has a gap of 0.39 eV, but the Fermi level lies 0.09 eV above it."]}}